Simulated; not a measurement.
{"material": "amorphous Ge₃₀As₁₂Te₃₃.₆Se₂₄.₄", "family": "chalcogenide glasses", "design": {"Ge": 30, "As": 12, "Sb": 0, "Si": 0, "Ga": 0, "chalcogens": {"Te": 58, "Se": 42}}, "nominal_atomic_percent": {"Ge": 30, "As": 12, "Te": 33.64, "Se": 24.36}, "method": "One small cell of this glass, which a learned potential quenched from the melt. r²SCAN-D3 in the DFT code relaxed the atoms without spin, in a cell whose volume the potential had set, and HSE06 was run on the result. A gap lies between a cell's highest filled and lowest empty levels at Γ. The gap without tail states leaves about four orbitals per hundred atoms out of each band. The formation energy is from the elements' crystals, with no correction. The quench is many orders of magnitude faster than any real melt's, and the glass has no hydrogen or pores, so a deposited film may be denser or lighter. This composition may crystallise or unmix when it is really melted. In tests r²SCAN-D3 lowered the potential's resting cells by 20 to 75 meV/atom, so the potential's structures are approximate.", "check_against_measurements": "None of these values has been checked against measurements.", "atoms_in_the_cell": {"As": 10, "Ge": 24, "Se": 19, "Te": 27}, "shows_crystalline_order": false, "formation_energy_ev_per_atom": -0.014, "r2scan_gap_ev": 0.26, "r2scan_gap_without_tail_states_ev": 1.167, "hse06_gap_ev": 0.434, "hse06_gap_without_tail_states_ev": 1.569, "relaxation": {"converged": true, "steps": 11, "energy_change_ev": -1.649, "largest_force_left_ev_per_angstrom": 0.055}, "structure_from_the_learned_potential": {"cubic_cell_side_angstrom": 13.674, "positions_angstrom": {"As": [[9.905, 3.879, 12.312], [12.209, 8.552, 9.576], [3.362, 3.424, 8.154], [13.634, 12.557, 5.339], [0.871, 11.012, 11.359], [2.153, 5.083, 6.687], [4.193, 0.871, 5.864], [3.923, 6.771, 7.225], [5.014, 12.685, 4.316], [8.492, 6.215, 4.365]], "Ge": [[7.68, 0.158, 5.721], [12.245, 0.764, 10.928], [13.37, 4.427, 0.973], [9.578, 11.972, 11.629], [4.401, 4.761, 13.556], [9.687, 5.059, 10.131], [13.574, 13.003, 12.516], [11.28, 1.839, 2.954], [1.179, 0.809, 8.05], [12.088, 3.256, 11.267], [11.139, 12.592, 5.497], [10.161, 5.024, 2.935], [6.919, 9.86, 12.176], [4.291, 5.9, 3.651], [9.764, 8.975, 6.565], [2.937, 12.928, 0.375], [13.174, 8.325, 5.581], [2.277, 8.307, 8.288], [8.765, 1.711, 11.892], [0.76, 12.194, 3.015], [6.299, 4.248, 10.639], [9.866, 7.566, 10.111], [0.218, 8.631, 2.41], [8.426, 9.982, 4.678]], "Se": [[13.066, 13.25, 8.974], [0.963, 9.701, 6.9], [9.18, 2.975, 2.208], [2.936, 4.168, 4.623], [1.861, 0.716, 12.531], [7.798, 4.413, 8.804], [2.384, 0.197, 2.51], [11.627, 4.182, 9.073], [1.41, 2.737, 9.371], [0.239, 4.459, 12.205], [12.149, 9.66, 3.915], [2.07, 10.216, 3.109], [6.809, 0.367, 3.475], [0.708, 6.909, 4.153], [7.282, 11.688, 10.731], [11.374, 7.145, 6.611], [12.479, 2.158, 0.772], [9.904, 0.471, 10.129], [6.215, 1.633, 6.912]], "Te": [[3.448, 6.778, 1.354], [7.892, 8.222, 2.813], [3.931, 9.954, 9.505], [5.136, 8.172, 11.221], [12.45, 9.569, 11.986], [12.124, 4.061, 4.298], [2.371, 10.428, 13.411], [10.069, 1.202, 6.114], [4.521, 8.078, 5.061], [9.171, 8.511, 12.496], [5.509, 13.142, 0.144], [6.535, 11.297, 6.138], [11.279, 6.276, 0.963], [10.762, 11.11, 7.642], [9.743, 11.852, 3.404], [3.348, 13.057, 7.876], [6.194, 10.59, 0.932], [6.241, 1.724, 11.197], [12.568, 12.265, 1.174], [9.119, 13.643, 0.087], [0.492, 1.391, 5.593], [8.033, 8.35, 8.404], [6.512, 4.564, 3.351], [0.65, 6.941, 9.8], [6.899, 5.591, 12.807], [3.869, 5.125, 10.109], [4.998, 2.816, 1.578]]}}, "structure_relaxed_by_dft": {"cubic_cell_side_angstrom": 13.674, "positions_angstrom": {"As": [[10.008, 3.928, 12.431], [12.172, 8.791, 9.503], [3.255, 3.438, 8.2], [13.585, 12.491, 5.115], [0.932, 11.315, 11.124], [2.14, 5.187, 6.806], [4.239, 0.633, 5.946], [3.905, 6.741, 7.613], [5.105, 12.426, 4.531], [8.557, 6.136, 4.007]], "Ge": [[7.716, 0.241, 5.716], [12.254, 0.835, 10.801], [13.338, 4.261, 0.965], [9.482, 11.839, 11.6], [4.357, 4.892, 0.142], [9.702, 5.171, 10.255], [0.027, 13.224, 12.437], [11.095, 1.638, 2.699], [1.029, 0.779, 7.787], [12.103, 3.343, 11.192], [11.114, 12.596, 5.249], [10.026, 4.795, 2.513], [6.832, 9.761, 12.08], [4.289, 6.184, 3.947], [9.857, 8.89, 6.571], [3.082, 12.971, 0.247], [13.334, 8.257, 5.642], [2.248, 8.355, 8.56], [8.802, 1.673, 11.906], [0.847, 12.114, 2.839], [6.277, 4.227, 10.785], [9.94, 7.694, 10.204], [0.154, 8.592, 2.446], [8.623, 9.854, 4.581]], "Se": [[12.918, 13.284, 8.801], [0.999, 9.692, 7.031], [8.933, 2.764, 2.005], [3.072, 4.276, 4.778], [1.998, 0.899, 12.548], [7.772, 4.536, 8.978], [2.538, 0.061, 2.503], [11.56, 4.301, 9.046], [1.225, 2.648, 9.179], [0.323, 4.313, 12.166], [12.233, 9.694, 4.155], [2.053, 10.118, 3.077], [6.71, 0.225, 3.536], [0.731, 6.821, 4.167], [7.183, 11.597, 10.644], [11.472, 7.138, 6.706], [12.3, 2.134, 0.568], [9.913, 0.311, 10.162], [6.217, 1.417, 7.11]], "Te": [[3.829, 7.061, 1.587], [7.813, 8.237, 2.69], [4.105, 9.997, 9.409], [5.282, 7.945, 11.026], [12.32, 10.154, 11.775], [11.922, 3.928, 4.017], [2.315, 10.55, 13.207], [10.08, 1.208, 6.054], [4.466, 8.199, 5.543], [9.17, 8.677, 12.591], [5.708, 13.205, 0.173], [6.958, 11.359, 6.26], [11.192, 6.013, 0.487], [10.516, 11.229, 7.422], [9.742, 11.734, 3.207], [3.123, 12.933, 7.868], [6.044, 10.583, 0.825], [6.229, 1.71, 11.36], [12.653, 12.212, 0.995], [9.217, 13.562, 0.075], [0.429, 1.386, 5.338], [8.118, 8.306, 8.412], [6.417, 4.559, 4.107], [0.537, 7.233, 10.228], [6.798, 5.717, 12.846], [3.701, 4.692, 10.462], [5.215, 3.202, 1.962]]}}, "run_times": ["a learned potential's quench at 0.5 K/ps in LAMMPS, 4 melts to a run, 4 runs (399 to 401 atoms): 5,335 to 5,434 s each on 4 vCPUs (AMD EPYC).", "a learned potential's quench of 6 small cells in LAMMPS (81 atoms): 188 s on 4 vCPUs (AMD EPYC).", "r²SCAN-D3 relaxation, 6 runs (80 to 83 atoms): 173 to 700 s each on 16 vCPUs (Intel Xeon).", "r²SCAN-D3 single point, 6 runs (80 to 83 atoms): 11 to 54 s each on 16 vCPUs (AMD EPYC, Intel Xeon).", "HSE06 single point, 6 runs (80 to 83 atoms): 45 to 98 s each on 16 vCPUs (Intel Xeon)."]}